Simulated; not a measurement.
{"formula": "Fr2CeAg2Te4", "space_group": "C2/m", "property": "effective masses", "method": {"name": "r²SCAN+rVV10 without spin–orbit coupling or phonons, as the bare bands' conductivity masses, averaged over each edge's carriers at 300 K", "program": "The DFT code and BoltzTraP2 26.3.1"}, "notes": ["A carrier's mass is the harmonic mean over directions.", "The distance to the next band is the least at one k-point, among the states within 0.1 eV of the edge.", "A density-of-states mass gives the effective density of states at 300 K, and can lie under the conductivity mass where a band isn't parabolic.", "Spin–orbit coupling on its heavy atoms can change the masses markedly.", "Values are capped at 50 mₑ. A heavier mass is only rough, and the interpolation's noise can make it far too light.", "Coordinates of k are in the reciprocal axes of the conventional cell.", "The remaining notes are on the crystal's structure and ground state.", "Nearly all the compounds of Fr from which the hull is built are copies of like elements' compounds, so a missing competing phase is likelier than usual.", "r²SCAN leaves the 4f electron of trivalent Ce at the Fermi level, which can make an insulator a metal. A partly filled 4f shell has several states in r²SCAN, and a calculation can end in one that is up to 0.1 eV per atom above the lowest.", "The ground state's two gaps alone don't show whether spin–orbit coupling has inverted the bands.", "r²SCAN+rVV10 puts Cu's and Ag's filled d levels too high, so such a compound's gap is typically 0.6 to 1.1 eV too narrow, and can close."], "caution": "Some of these results are doubtful; see the notes after them.", "values": {"electron_mass_mₑ": 28, "electron_masses_by_direction_mₑ": {"along b": 9.3, "at 6° from c": "over 50", "at 6° from the normal to the bc plane": "over 50"}, "electron_density_of_states_mass_mₑ": 24, "effective_density_of_conduction_states_at_300_K_per_cm3": 2.9e+21, "conduction_bottom_at": "zone-boundary point k = (0.5, 0.5, 0)", "distance_to_the_next_conduction_band_eV": 0.01, "hole_mass_mₑ": 1.1, "hole_masses_by_direction_mₑ": {"along b": 0.4, "along a": 3.5, "normal to the ab plane": "over 50"}, "hole_density_of_states_mass_mₑ": 2.9, "effective_density_of_valence_states_at_300_K_per_cm3": 1.3e+20, "valence_top_at": "zone-boundary point k = (0, 0, 0.5)", "distance_to_the_next_valence_band_eV": 0.23}, "structure": {"cell": {"a": 16.531, "b": 4.569, "c": 9.057, "beta": 108.02}, "sites": [["Fr", "4i", 0.136, 0, 0.5668], ["Ag", "4i", 0.3193, 0, 0.0164], ["Ce", "2a", 0, 0, 0], ["Te", "4i", 0.1922, 0, 0.1751], ["Te", "4i", 0.4855, 0, 0.2258]], "relaxed_in": "r²SCAN+rVV10", "starting_structure": "a guess, made by putting other elements into another crystal's structure, with its cell estimated from like compounds, by learned potentials and a fit to DFT's volumes"}, "ground_state": {"method": "r²SCAN+rVV10", "program": "dft", "energy_above_hull_meV_per_atom": 0, "magnetic_order": "none"}, "notes_on_the_results": {"notes": ["Electrons, whose edge lies at the zone-boundary point k = (0.5, 0.5, 0): 9.29 mₑ along b, 990 at 6° from c and 3100 at 6° from the normal to the bc plane, with a harmonic mean of 27.5. Their density-of-states mass, with all bands and valleys, is 23.6 mₑ. At the edge's own wavevector, the next band lies 0.02 eV higher. Among the states within 0.1 eV of the edge, that vertical distance falls to about 0.01 eV.", "Holes, whose edge lies at the zone-boundary point k = (0, 0, 0.5): 0.40 mₑ along b, 3.54 along a and 230 normal to the ab plane, with a harmonic mean of 1.09. Their density-of-states mass, with all bands and valleys, is 2.92 mₑ. At the edge's own wavevector, the next band lies 0.39 eV lower. Among the states within 0.1 eV of the edge, that vertical distance falls to about 0.23 eV.", "HSE06 puts the conduction bottom near k = (0, 0.5, 0), so the electrons' masses may differ from these.", "The gap of these bands, 0.23 eV, is well under HSE06's with spin–orbit coupling, 0.63, so their edges may be other states than the real ones, or have other shapes.", "The conduction band may be cerium's 4f, which r²SCAN misplaces.", "The remaining notes are on the crystal's structure and ground state.", "Its Ce comes out tetravalent, with no moment, which is doubtful in a compound without N, O, F or Cl: in our tests Ce was trivalent in all 30 such compounds that had a gap and a measured structure, though most of their formulas ask for that. So the real crystal, if it exists, may have moments on Ce, and then a narrower gap or none, whatever the method's usual error."], "on_the_method": {"known_error": "We have no test on bands as narrow as its electrons', whose masses depend strongly on the functional, and whose real carriers often hop as small polarons."}}, "run_times": {"this_property": ["r²SCAN+rVV10 single point with band energies, 5 runs (9 atoms, 80 k-points): from 26 s (bands at 50 k-points) to 83 s (bands at 320 k-points) on 16 vCPUs, summing to 5.5 min.", "r²SCAN+rVV10 single point with band energies (9 atoms, 80 k-points, bands at 1 k-point): 1.8 min on 4 vCPUs (Intel Xeon).", "BoltzTraP2, band interpolation and Boltzmann transport (9 atoms, 9 bands, 535 irreducible k-points): 7 s on 4 vCPUs (Intel Xeon).", "Together these used 96 vCPU-minutes."]}}